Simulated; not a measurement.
{"formula": "CaB2S4", "space_group": "R-3", "property": "effective masses", "method": {"name": "r²SCAN without spin–orbit coupling or phonons, as the bare bands' conductivity masses, averaged over each edge's carriers at 300 K", "program": "The DFT code and BoltzTraP2 26.3.1", "known_error": "In our tests against HSE06 with spin–orbit coupling, r²SCAN's mean masses were 8% off for the electrons of 12 semiconductors and 13% off for the holes of nine, which were mostly too light."}, "notes": ["A carrier's mass is the harmonic mean over directions.", "The distance to the next band is the least at one k-point, among the states within 0.1 eV of the edge.", "Coordinates of k are in the reciprocal axes of the conventional cell.", "The remaining notes are on the crystal's structure and ground state.", "The gap in r²SCAN is typically 20 to 30% too narrow, by our tests."], "values": {"electron_mass_mₑ": 1.4, "electron_masses_by_direction_mₑ": {"in the ab plane": 1.4, "along c": 1.3}, "electron_density_of_states_mass_mₑ": 4.0, "effective_density_of_conduction_states_at_300_K_per_cm3": 2e+20, "conduction_bottom_at": "zone-boundary point k = (0, 0.5, 1)", "distance_to_the_next_conduction_band_eV": 0.0, "hole_mass_mₑ": 2.9, "hole_masses_by_direction_mₑ": {"in the ab plane": 4.8, "along c": 1.6}, "hole_density_of_states_mass_mₑ": 6.8, "effective_density_of_valence_states_at_300_K_per_cm3": 4.4e+20, "valence_top_at": "zone-boundary point k = (0, 0.5, 1)", "distance_to_the_next_valence_band_eV": 0.0}, "structure": {"cell": {"a": 8.559, "c": 20.776}, "sites": [["Ca", "3a", 0, 0, 0], ["Ca", "6c", 0, 0, 0.1886], ["B", "18f", 0.0382, 0.2197, 0.583], ["S", "18f", 0.0406, 0.2353, 0.4128], ["S", "18f", 0.0456, 0.2743, 0.9079]], "relaxed_in": "r²SCAN", "starting_structure": "a guess, made by putting other elements into another crystal's structure, and relaxing or resizing it with learned potentials"}, "ground_state": {"method": "r²SCAN", "program": "dft", "energy_above_hull_meV_per_atom": 41, "magnetic_order": "none"}, "notes_on_the_results": {"notes": ["The remaining notes are on the crystal's structure and ground state.", "Another structure of this formula, one built by analogy with a form of CaGa₂S₄, in space group Cccm, lies 41 meV per atom below the crystal."]}, "run_times": {"this_property": ["r²SCAN single point with band energies, 5 runs (21 atoms, 3×3×3 k-mesh): from 6 s (bands at 23 k-points) to 29 s (bands at 320 k-points) on 16 vCPUs (AMD EPYC), summing to 93 s.", "r²SCAN single point with band energies (21 atoms, 3×3×3 k-mesh, bands at 14 k-points): 16 s on 4 vCPUs (AMD EPYC).", "BoltzTraP2, band interpolation and Boltzmann transport (21 atoms, 8 bands, 454 irreducible k-points): 18 s on 4 vCPUs (Intel Xeon).", "Together these used 27 vCPU-minutes."]}}